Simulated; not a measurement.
{"title": "Diffusion of Os through HfC, as an interstitial", "series": ["Guests in HfC, between the sites", "Os in conducting carbides, between the sites"], "method": "Plane-wave PAW DFT in our DFT code, in a neutral periodic cell of the ideal crystal, of fixed size, at 0 K, with no zero-point energy or spin–orbit coupling. The learned potential PET-OMat-S 1.0 proposed starting structures, and gives none of the values. r²SCAN relaxed them with quicker settings: a 2×2×2 k-mesh, a smearing of 0.2 eV, coarser grids, larger cores for a host's late metals, and plane waves that fade out around 390 eV. r²SCAN's energies are single points at those structures, on a 5×5×5 mesh (interpolated from a coarser one) with that cutoff at 570 eV and a search for lower electronic and magnetic states, and are extrapolated from a smearing of 0.1 eV to none. PBEsol, RPBE and optB86b-vdW gave single points on the coarse mesh, with spin only where r²SCAN has moments and with those structures stretched to each one's own lattice, and take r²SCAN's correction for the mesh.", "search": "The potential found 10 forms and tried 56 paths between them. r²SCAN then made 13 relaxations, screened the saddles that could matter by single points, and made 4 climbing-image elastic bands, from bent starts. No saddle's vibrations were calculated. The search lets the guest push out a host atom that stays near, but adds no other defect to the ideal crystal. This is diffusion through the perfect lattice, while in a real film grain boundaries are often much faster.", "definitions": "The migration barrier is the highest saddle of the lowest path found on which the guest can travel without end, over the defect's lowest form. The highest saddle over the guest's own element is the solution energy plus the barrier. The guest comes from hexagonal close-packed Os. The host's formation energy takes its carbon from diamond. A relaxation volume is by how much the defect would swell a free crystal, and directions are on the conventional cell's three axes.", "known_errors": "Interstitials' barriers in compounds haven't been checked against measurements. In tests, a final mesh 1.6 times as dense moved 9 barriers by 0.01 eV on average (0.4% of their size, and 0.03 eV at most), and 21 vacancies' formation energies by 0.03 eV on average (1.4% of their size, and 0.13 eV at most). Cells of twice the size moved 14 barriers by 0.09 eV on average (3.0% of their size, and 0.39 eV at most), and 12 vacancies' formation energies by 0.07 eV on average (2.3% of their size, and 0.29 eV at most). VASP in our DFT code's place moved 7 barriers by 0.01 eV on average (0.3% of their size, and 0.02 eV at most), and 4 vacancies' formation energies by 0.01 eV on average (0.3% of their size, and 0.02 eV at most). The search can miss a lower path or form. Of 53 routes that a test searched again, twice as hard and with other potentials, 4 ended with a saddle or a resting form over 0.1 eV lower, and 2 with one that much higher, by up to 23% of the barrier. ", "host": {"name": "HfC", "structure": "rock salt", "space_group": "Fm-3m (225)", "r²SCAN lattice constants, Å": [4.641, 4.641, 4.641], "r²SCAN bulk modulus, GPa": 245, "supercell": "128 sites, at least 13.13 Å from their images", "formation energy, eV per atom": {"r²SCAN": -1.14, "PBEsol": -1.0, "RPBE": -0.97, "optB86b-vdW": -1.05}, "r²SCAN mean Bader charges, e": {"Hf": 2.07, "C": -2.07}, "r²SCAN chemical potentials, in eV from the pure elements'": {"Hf-rich (where C vacancies cost nothing)": {"Hf": -0.84, "C": -1.44}, "C-rich": {"Hf": -2.28, "C": 0.0}}}, "values": {"migration barrier, eV": {"r²SCAN": 1.09, "PBEsol": 0.91, "RPBE": 1.0, "optB86b-vdW": 0.97}, "solution energy, eV": {"r²SCAN": 9.48, "PBEsol": 9.63, "RPBE": 9.09, "optB86b-vdW": 9.51}, "highest saddle over the guest's own element, eV": {"r²SCAN": 10.57, "PBEsol": 10.54, "RPBE": 10.09, "optB86b-vdW": 10.48}, "directions": "That barrier is for travel in all three dimensions.", "agreement": "r²SCAN, PBEsol, RPBE and optB86b-vdW put the migration barrier from 0.91 to 1.09 eV, a spread of 17% of r²SCAN's value."}, "rates": {"about": "Each is log₁₀ of a rate in s⁻¹, as ν exp(−E/kT) with that functional's energy. ν is 3 THz, the frequency in a sine-shaped well of the limiting hop's r²SCAN height, length and mass. That leaves out the entropy and the number of equivalent hops, which can add two or more decades, and an error of 0.1 eV is 0.75 decades at 400 °C.", "one interstitial's passages over the highest saddle": {"100 °C": {"r²SCAN": -2.2, "PBEsol": 0.1, "RPBE": -1.0, "optB86b-vdW": -0.6}, "400 °C": {"r²SCAN": 4.4, "PBEsol": 5.6, "RPBE": 5.0, "optB86b-vdW": 5.2}, "800 °C": {"r²SCAN": 7.4, "PBEsol": 8.2, "RPBE": 7.8, "optB86b-vdW": 7.9}}}, "the lowest form, in r²SCAN": {"form": "The guest lies off the sites, 1.24 Å from the nearest. Empty or shared site: Hf (1.2 Å from the guest). An atom of Hf (2.2 Å from the guest) lies off the sites, 2.09 Å from an atom of C.", "guest's nearest atoms' distances, Å": {"C": [1.95, 1.96, 1.96], "Hf": [2.23]}, "guest's Bader charge, e": 0.1, "guest's Bader volume, Å³": 14.5, "guest's moment, μB": 0.0, "relaxation volume, Å³": 26.7, "atoms around the guest (x y z from it, Å)": "C 0.66 1.71 0.66; C -1.72 -0.67 0.66; C 0.66 -0.67 -1.72; Hf 1.28 -1.29 1.28; Hf -1.77 1.77 0.73; Hf 0.73 1.77 -1.77; Hf -1.77 -0.74 -1.77; C -1.67 1.67 -1.67; C 0.74 -0.74 3.22; C 3.22 -0.74 0.73; C 0.74 -3.23 0.73"}, "the highest saddle, in r²SCAN": {"on a hop in which": "the guest moves 1.71 Å", "guest's nearest atoms' distances, Å": {"C": [1.93, 1.93, 2.32, 2.37], "Hf": [2.21, 2.46]}, "guest's Bader charge, e": 0.11, "guest's Bader volume, Å³": 14.3, "guest's moment, μB": 0.0, "relaxation volume, Å³": 25.8, "atoms around the guest (x y z from it, Å)": "C -1.73 0.86 0.02; C 0.86 -1.73 0.02; Hf 1.56 1.56 0.04; C 0.81 0.81 -2.02; C 0.81 0.81 2.08; Hf -1.74 -1.74 0.02; Hf -1.54 0.84 -2.30; Hf 0.84 -1.54 -2.30; Hf -1.53 0.84 2.33; Hf 0.84 -1.53 2.33; C -1.53 -1.53 -2.30; C -1.53 -1.53 2.34"}, "path": {"about": "Energies here are r²SCAN's with the quicker settings, over form A, which is the lowest with the final ones. These hops can be repeated without end, and each round advances the guest by 2.84 Å along [1 2 1] on average.", "forms": {"A": {"energy, eV": 0.0, "form": "The guest lies off the sites, 1.24 Å from the nearest. Empty or shared site: Hf (1.2 Å from the guest). An atom of Hf (2.2 Å from the guest) lies off the sites, 2.09 Å from an atom of C."}, "B": {"energy, eV": 0.09, "form": "The guest lies off the sites, 1.39 Å from the nearest."}}, "hops": [{"from": "A", "to": "B", "in which": "the guest moves 1.71 Å", "top, eV": 1.07}, {"from": "B", "to": "A", "in which": "the guest moves 1.71 Å", "top, eV": 1.07}]}, "run_times": ["r²SCAN relaxation of the perfect supercell, in our DFT code (128 atoms): 133 s on 16 vCPUs (AMD EPYC).", "r²SCAN single points at the full cutoff, on the fine mesh with a search for lower electronic states, and on the coarse mesh, in our DFT code, 4 runs (128 to 129 atoms): 48 to 65 s each on one H100.", "single points in PBEsol, RPBE, optB86b-vdW, in our DFT code, 2 runs (128 to 129 atoms): 12 to 28 s each on one H100.", "relaxations of a reference crystal or molecule in each functional, in our DFT code, 8 runs (2 to 8 atoms): 9 to 38 s each on 8 vCPUs (AMD EPYC, AMD EPYC 9755).", "a search for forms and paths with the learned potential PET-OMat-S 1.0, which only proposes structures (129 atoms): 599 s on 8 vCPUs (Intel Xeon).", "a stretch of the search for the lowest path, which is many r²SCAN relaxations and elastic bands, in our DFT code (129 atoms): 215 s on one H100."]}